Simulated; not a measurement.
{"reaction": "SiH4 + GeH2 → GeH3SiH3", "what": "Insertion in the gas: GeH2 inserts into the Si–H bond.", "about": "One reaction of two uncharged molecules in the gas. The first is a precursor for atomic layer or chemical vapour deposition, a fragment of one or the product of its earlier exchanges, and the other a co-reactant, etchant, by-product or radical that it may meet. Such reactions run where doses overlap, and are only analogues of those on a surface. The reaction was listed by rule, so the same pair may react faster in another way, and its molecules may never have been made. Each is taken as a monomer, though some, such as BH3 and many of Al's, dimerise. Formulas show which atoms are joined, and no multiple bonds.", "method": {"program": "PySCF 2.15.1, in Gaussian basis sets with density fitting. Elements beyond Kr have scalar-relativistic core potentials, and lighter ones no relativity.", "search": "The learned potential OrbMol-v2 searched each molecule's shapes, conformers and spins. It sought the path from random guesses with the bonds half made, and by drawing the free molecules together, and followed each saddle down on both sides. Isomers of one complex are taken to interconvert freely.", "structures": "The lowest few forms of each molecule and the lowest path's saddles were relaxed in ωB97X-D3(BJ), in def2-TZVP with def2-SVP on C and H. So were that path's intermediates, and the reactants' complex and the deepest one where the potential binds them by over 34 kJ/mol, in one whole spin. That functional also gave the harmonic vibrations (by finite differences), the dipoles, the Mayer bond orders and the Hirshfeld charges, whose free atoms are spherical, spin-restricted Hartree–Fock ones.", "energies": "Single points on those structures in def2-TZVPD, with no counterpoise correction. ωB97M-V is the main method, and each molecule has the spin that is lowest in it. Open shells are unrestricted, and so is a singlet saddle, pair's complex or molecule with a partly filled d shell, where ωB97X-D3(BJ) finds that lower. Those states were tested for stability only in that functional, from which the others start. The d⁰ molecules of Cr, Ru and Os were tested too, unless a doubt says otherwise, but are taken as open shells only where all four functionals prefer that by 8 kJ/mol or more, since exact exchange favours it. Other singlet molecules are restricted and untested. r²SCAN has no exact exchange, and usually puts barriers too low. Spin–orbit coupling is left out, but for the levels of free O, OH and halogen atoms, which are from separate first-order PBE0 runs in our DFT code.", "CCSD(T)": "On restricted Hartree–Fock orbitals with a frozen core, in def2-TZVPP, plus MP2's change on going to def2-QZVPP. It isn't extrapolated to a complete basis. Transition metals' outer s and p shells, and the d shells of Ga to Br and In to I, are correlated in these valence bases with no counterpoise correction, which overbinds their saddles and complexes (by up to 26 kJ/mol, or 39%, in a few tests in MP2).", "thermal_terms": "Ideal gases at 1 bar, of rigid rotors with unscaled harmonic vibrations, each in one conformer. The entropy of modes under about 100 cm⁻¹ is damped by Grimme's formula. All the methods share these terms.", "rates": "Transition-state theory from the free reactants over each saddle, with Eckart's tunnelling. That is in series with their meeting, as hard spheres 5 Å across, and with the products' parting, by detailed balance with such a meeting (or for a single product, with its falling apart at kT/h). They're forward rates, in the limit of high pressure, with any complex in a steady state. An error of 10 kJ/mol changes one eightfold at 300 °C. The shared entropies' error can be tenfold too, and isn't in the spread."}, "known_errors": ["Against measurements on small molecules, ωB97M-V missed three of our five marks. Its reaction enthalpies are off by 7 kJ/mol on average (8%) in 27 cases with no transition metal, which passed, and by 20 (24%) in 14 with one, which missed. Its 16 rates of abstraction are off threefold on average, which passed. Its 12 other rates are off twentyfold, and their changes between like cases by 106%, which missed. The worst are its only two of transition metals: Ti(NMe2)4 with NH3 is ten million times too slow, for no known reason, and Fe(CO)4 with H2, which changes spin, 20,000 times too fast. Its 20 activation energies are off by 7 kJ/mol (42%), which missed. In that order CCSD(T), which lacks that Ti case, is off by 6%, 16%, elevenfold, eightfold and 21%. Four more cases have no calculated rate. Nearly all the rates are of silanes and germanes, and none is of Mo, W, Ru, Rh or Ir, nor of an exchange between centres, a silylation, an addition to an oxo or a transfer of O.", "In 47 random cases with a rate, most of them small, a separate search from other random starts gave one over ten times higher in 1 (2%), by 300,000 times, and over ten times lower in 2.", "DFT refines only the potential's lowest saddle for a stage, unless that fails. "], "molecules": {"SiH4": {"spin": "singlet", "reacting_bonds": ["Si–H 1.48 Å, order 0.96"], "charges_e": ["Si +0.29"], "dipole_D": 0.0, "symmetry_number": 12}, "GeH2": {"spin": "singlet", "dipole_D": 0.05, "symmetry_number": 2}, "GeH3SiH3": {"spin": "singlet", "reacting_bonds": ["Si–Ge 2.36 Å, order 0.96", "Ge–H 1.54 Å, order 0.96"], "charges_e": ["Si +0.21", "Ge +0.17"], "dipole_D": 0.12, "symmetry_number": 3}}, "the_parted_bond_in_the_product": "Si–H 3.24 Å, order 0.00", "reaction_enthalpy_at_298_K_kJ_mol": {"ωB97M-V": -165.7, "PW6B95-D3(BJ)": -170.8, "PBE0-D3(BJ)": -189.4, "r²SCAN-D4": -192.7, "CCSD(T)": -176.9, "range": "27.0 kJ/mol, 15% of their mean size", "signs": "agree"}, "of_which_zero_point_kJ_mol": 14.6, "reaction_entropy_at_298_K_J_mol_K": -134.1, "ωB97M-V_reaction_free_energy_at_1_bar_kJ_mol": {"100 °C": -115.6, "200 °C": -102.3, "300 °C": -89.2, "400 °C": -76.2}, "paths": [{"whole_spin": "singlet", "tries": 192, "path": "The lowest found. A lower one may exist.", "stages": [{"saddle_between": "the reactants' complex and the product, by descents in DFT", "imaginary_mode_cm-1": "436i", "enthalpy_over_the_free_reactants_at_298_K_kJ_mol": {"ωB97M-V": -10.6, "PW6B95-D3(BJ)": -22.8, "PBE0-D3(BJ)": -37.9, "r²SCAN-D4": -46.0, "CCSD(T)": -18.8, "range": "35.4 kJ/mol, 130% of their mean size", "signs": "agree"}, "of_which_zero_point_kJ_mol": 9.4, "entropy_at_298_K_J_mol_K": -125.9, "parting": ["Si–H 1.76 Å, order 0.41"], "forming": ["Si–Ge 2.42 Å, order 0.78", "Ge–H 1.72 Å, order 0.54"], "charge_on_the_first_reactants_atoms_e": 0.05, "structure_Å": "Si 0.00 0.00 0.00; H -0.34 -1.65 -0.49; H 1.12 -0.03 0.97; H -0.89 1.18 0.16; H 0.58 0.12 -1.37; Ge -1.33 -1.81 0.91; H -0.45 -3.04 1.25; H -2.43 -2.35 -0.05"}], "lowest_complexes_found": [{"what": "the reactants' complex", "enthalpy_over_the_free_reactants_at_298_K_kJ_mol": {"ωB97M-V": -31.3, "PW6B95-D3(BJ)": -39.4, "PBE0-D3(BJ)": -46.5, "r²SCAN-D4": -49.7, "range": "18.4 kJ/mol, 44% of their mean size", "signs": "agree"}, "entropy_at_298_K_J_mol_K": -114.8, "parting": ["Si–H 1.56 Å, order 0.65"], "forming": ["Si–Ge 2.89 Å, order 0.33", "Ge–H 1.83 Å, order 0.30"], "charge_on_the_first_reactants_atoms_e": 0.1}]}], "rates": {"°C": [100, 200, 300, 400], "log10_rate_constant_cm3_per_molecule_and_s": {"ωB97M-V": [-11.5, -11.6, -11.7, -11.6], "PW6B95-D3(BJ)": [-9.9, -10.3, -10.6, -10.7], "PBE0-D3(BJ)": [-9.3, -9.4, -9.5, -9.7], "r²SCAN-D4": [-9.3, -9.3, -9.3, -9.4], "CCSD(T)": [-10.4, -10.7, -10.9, -11.0], "range": [2.2, 2.3, 2.4, 2.2]}, "ωB97M-V_log10_chance_per_collision": [-2.2, -2.3, -2.4, -2.4], "ωB97M-V_limited_at_300_°C_by": "a saddle", "ωB97M-V_tunnelling_factor_at_the_highest_saddle": [1.0, 1.0, 1.0, 1.0]}, "doubts": ["A single product has to lose its energy in collisions, so at a reactor's low pressure the rate can be far lower, or the product may fall apart in another way.", "Some of these results are doubtful; see the notes after them."], "notes_on_the_results": {"doubts": ["Its highest saddle lies below the free reactants in electronic energy, where transition-state theory overstates the rate. No barrier was sought on the way into the complex before it."]}, "run_times": ["search over shapes, conformers and spins, with the learned potential OrbMol-v2, 3 runs (3 to 8 atoms): 9 to 13 s each on 4 vCPUs (Intel Xeon).", "ωB97X-D3(BJ) relaxations and vibrations, and single points in four functionals, in PySCF, 3 runs (3 to 8 atoms): 19 to 89 s each on 4 vCPUs (AMD EPYC).", "search for a reaction's path, with the learned potential OrbMol-v2, 2 runs (8 atoms): 181 to 195 s each on 16 vCPUs (AMD EPYC).", "ωB97X-D3(BJ) saddle search and vibrations, and single points in four functionals, in PySCF (8 atoms): 299 s on 4 vCPUs (AMD EPYC).", "ωB97X-D3(BJ) relaxation of a complex, its vibrations, and single points in four functionals, in PySCF (8 atoms): 148 s on 4 vCPUs (AMD EPYC).", "CCSD(T) in a triple-zeta basis, and MP2 in that and a quadruple-zeta one, in PySCF, 4 runs (3 to 8 atoms): 7 to 115 s each on 4 vCPUs (AMD EPYC)."]}